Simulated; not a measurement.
{"subject": "Diffusion of Ag in place of Al, with one Al vacancy, along the Σ3 (111)[1-10] symmetric tilt boundary of IrAl (CsCl type)", "series": ["Vacancies, alone or with a guest, diffusing along the Σ3 (111)[1-10] symmetric tilt boundary of IrAl (CsCl type), in which the moving element changes", "Diffusion of Ag in place of Al, with one Al vacancy, along grain boundaries of IrAl (CsCl type), in which the boundary changes"], "method": "Plane-wave PAW r²SCAN, at a cutoff of 570 eV, with no spin–orbit coupling, zero-point energy, tunnelling or entropy. The periodic cell has 128 sites and one defect, 8.5 Å from its images. Its size is fixed, as are the atoms at its second boundary, 14.5 Å away. The perfect crystal's cell has 128 sites, and meshes that are about as dense. The perfect crystal's lowest form was also relaxed in r²SCAN in a cell of 432 sites. That changes its lowest energy by -0.26 eV in r²SCAN, and the segregation energies count from there. PBEsol and RPBE take r²SCAN's change. The perfect crystal's barriers are still the smaller cell's. A learned potential proposed the defect's forms and the hops between them, some of several atoms at once, within about 4.5 Å of the boundary. An optimiser of ours then relaxed on r²SCAN's forces the forms that might be lowest, and the forms and saddles of the lowest routes, aiming at 0.03 eV/Å, on 6 k-points and with a Gaussian smearing of 0.25 eV. Those runs had no spin. It passed by those of the host's hops that the potential, corrected by the case's DFT results, put about 0.3 eV or more under their route's top. Hops in which atoms pass from site to site in a ring round the cell, or that take an antisite about half its width from the rest of the defect, were left out. Each relaxed hop was traced from end to end, in steps that move no atom by more than about 1 Å, so a short one may have no points but its ends and its top. No frequencies were calculated. Each energy is a single point on 32 k-points, with a search for lower electronic states, extrapolated from a smearing of 0.15 eV. There the program solves a few k-points and interpolates to the rest, and the search's trials take a coarser mesh. The other methods are such single points on r²SCAN's deciding structures, on 32 k-points, scaled to their own volume of IrAl: PBEsol (330 eV, lengths × 0.9984) and RPBE (330 eV, lengths × 1.0128). Lengths, charges and moments are r²SCAN's. A route is a chain of hops that carries Ag on without end, at least partly along the named direction, and its migration barrier is its highest point over that defect's lowest form. A guest and its vacancy or extra atom travel together, within about half the cell's width, so routes on which they part are left out. Of the host's atoms only Al was sent from site to site, so forms and routes with antisites weren't sought, though any that turned up count. They could raise or lower the barrier. Each migration barrier counts from the lowest state in its own cell, so where the boundary binds the mover it can have a higher one than the crystal and still carry more.", "known_errors": "In random cases without a gap, a second search, twice as hard and on another potential, changed the easiest direction's value by 0.03 eV on average (2% of the mean value), and by over 0.1 eV in 4 of 32, and the other direction's by 0.02 eV on average (1% of the mean value), and by over 0.1 eV in 3 of 32. In tests, mostly of metals' grain boundaries, a new search in a cell of about twice the area changed the easiest direction's value by 0.15 eV on average (8% of the mean value), and by over 0.1 eV in 7 of 12, and the other direction's by 0.13 eV on average (6% of the mean value), and by over 0.1 eV in 3 of 11. One ordered boundary or interface at 0 K isn't a real one, which is more disordered and has many routes. Perfect IrAl is barely stable against vacancies, and in r²SCAN slightly unstable. ", "lab_check": "Too few measurements could be compared to pass or fail our migration barriers in conducting compounds. The mean error of r²SCAN was 1.56 eV for 3 loosely measured activation energies of guests in films of TiN (205% of their size, with all of ours too high). Such measurements disagree widely, and a film may have open gaps between its grains.", "clean_boundary": {"method": "r²SCAN", "crystal": "CsCl type", "sigma": 3, "disorientation_deg": 60.0, "energy_J_m2": 1.556, "excess_volume_A": 0.63, "work_of_separation_J_m2": 3.53, "roomiest_hole_radius_A": 2.11, "roomiest_hole_radius_in_the_bulk_A": 1.67, "repeat_in_coincidence_cells": 1, "found_by": "A search of 949 trials on interatomic potentials, ranked by the learned PET-MAD, varied the grains' slide, the boundary's number of atoms and its repeat, at the crystal's composition. r²SCAN relaxed the lowest candidates, and this is the lowest of those that ended soundly, or the simplest that ties with it."}, "in_the_perfect_crystal": [{"defect": "Ag in place of Al, with one Al vacancy", "searched": {"PET-MAD": {"starts": 20, "forms": 5, "paths": 4}, "r²SCAN": {"forms": 5, "paths": 1}}, "forms": [{"form": "A", "Ag": {"neighbours_A": {"Ir": [2.68, 2.68, 2.68, 2.68, 2.68, 2.68, 2.68, 2.68], "Al": [2.95, 2.95, 2.96, 2.97, 2.98, 2.98]}, "next_atom_beyond_those_A": 4.23, "Voronoi_volume_A3": 14.3, "from_the_nearest_Al_site_A": 0.01, "Bader_charge_e": 0.04}, "emptiest_Al_site_before_it_was_emptied": {"neighbours_A": {"Ir": [2.59, 2.59, 2.59, 2.59, 2.59, 2.59, 2.59, 2.59], "Al": [2.99, 2.99, 2.99, 2.99, 2.99, 2.99]}, "next_atom_beyond_those_A": 4.23, "Voronoi_volume_A3": 13.4}, "nearest_atom_to_that_site_now_A": 2.59, "Ag_to_that_A": 6.7, "over_the_lowest_form_eV": {"r²SCAN": 0.0}}, {"form": "B", "Ag": {"neighbours_A": {"Ir": [2.68, 2.68, 2.68, 2.69, 2.69, 2.69, 2.69, 2.69], "Al": [2.93, 2.93, 2.96, 2.96, 2.97, 2.97]}, "next_atom_beyond_those_A": 4.22, "Voronoi_volume_A3": 14.3, "from_the_nearest_Al_site_A": 0.01, "Bader_charge_e": 0.04}, "emptiest_Al_site_before_it_was_emptied": {"neighbours_A": {"Ir": [2.59, 2.59, 2.59, 2.59, 2.59, 2.59, 2.59, 2.59], "Al": [2.99, 2.99, 2.99, 2.99, 2.99, 2.99]}, "next_atom_beyond_those_A": 4.23, "Voronoi_volume_A3": 13.4}, "nearest_atom_to_that_site_now_A": 2.56, "Ag_to_that_A": 4.23, "over_the_lowest_form_eV": {"r²SCAN": 0.07}}, {"form": "C", "Ag": {"neighbours_A": {"Ir": [2.68, 2.68, 2.68, 2.68, 2.69, 2.69, 2.69, 2.69], "Al": [2.95, 2.95, 2.95, 2.97, 2.97, 2.97]}, "next_atom_beyond_those_A": 4.23, "Voronoi_volume_A3": 14.4, "from_the_nearest_Al_site_A": 0.01, "Bader_charge_e": 0.05}, "emptiest_Al_site_before_it_was_emptied": {"neighbours_A": {"Ir": [2.59, 2.59, 2.59, 2.59, 2.59, 2.59, 2.59, 2.59], "Al": [2.99, 2.99, 2.99, 2.99, 2.99, 2.99]}, "next_atom_beyond_those_A": 4.23, "Voronoi_volume_A3": 13.4}, "nearest_atom_to_that_site_now_A": 2.49, "Ag_to_that_A": 5.17, "over_the_lowest_form_eV": {"r²SCAN": 0.09}}, {"form": "D", "Ag": {"neighbours_A": {"Ir": [2.65, 2.65, 2.65, 2.65, 2.71, 2.71, 2.71, 2.71], "Al": [2.95, 2.95, 2.95, 2.95, 3.02]}, "next_atom_beyond_those_A": 4.15, "Voronoi_volume_A3": 14.7, "from_the_nearest_Al_site_A": 0.06, "Bader_charge_e": 0.04}, "emptiest_Al_site_before_it_was_emptied": {"neighbours_A": {"Ir": [2.59, 2.59, 2.59, 2.59, 2.59, 2.59, 2.59, 2.59], "Al": [2.99, 2.99, 2.99, 2.99, 2.99, 2.99]}, "next_atom_beyond_those_A": 4.23, "Voronoi_volume_A3": 13.4}, "nearest_atom_to_that_site_now_A": 2.6, "Ag_to_that_A": 2.93, "over_the_lowest_form_eV": {"r²SCAN": 0.25}}], "main_hops": [{"hop": 1, "between_forms": ["D", "D"], "atoms_that_move_A": [["Ag", 2.88]], "Ag_at_the_top": {"neighbours_A": {"Ir": [2.44, 2.44, 2.44, 2.44]}, "next_atom_beyond_those_A": 3.28, "Voronoi_volume_A3": 18.5, "Bader_charge_e": 0.08}, "top_over_its_two_ends_eV": {"r²SCAN": [2.56, 2.56]}, "top_over_the_lowest_form_eV": {"r²SCAN": 2.81}}], "lowest_route_in_any_direction": {"hops_in_a_repeat": 5, "repeat_A": 2.99, "highest_hop": 1, "migration_barrier_eV": {"r²SCAN": 2.81, "PBEsol": 2.81, "RPBE": 2.47}}}], "at_the_boundary": [{"defect": "Ag in place of Al, with one Al vacancy", "searched": {"PET-MAD": {"starts": 47, "forms": 23, "paths": 44}, "r²SCAN": {"forms": 5, "paths": 3, "further_tops_looked_at": 1}}, "forms": [{"form": "A", "Ag": {"height_A": 0.04, "neighbours_A": {"Ir": [2.81, 2.81, 2.81, 2.82, 2.82, 2.83, 2.92, 2.98], "Al": [3.11, 3.11, 3.12, 3.14, 3.14, 3.16]}, "next_atom_beyond_those_A": 4.23, "Voronoi_volume_A3": 17.9, "from_the_nearest_Al_site_A": 0.04, "Bader_charge_e": 0.13}, "emptiest_Al_site_before_it_was_emptied": {"height_A": 3.79, "neighbours_A": {"Ir": [2.5, 2.58, 2.58, 2.58, 2.59, 2.6, 2.6, 2.6], "Al": [2.98, 2.98, 2.98, 3.05, 3.05, 3.05]}, "next_atom_beyond_those_A": 4.22, "Voronoi_volume_A3": 13.3}, "nearest_atom_to_that_site_now_A": 2.39, "Ag_to_that_A": 4.47, "over_the_lowest_form_eV": {"r²SCAN": 0.0}}, {"form": "B", "Ag": {"height_A": 0.03, "neighbours_A": {"Ir": [2.8, 2.8, 2.8, 2.81, 2.81, 2.84, 2.92, 2.98], "Al": [3.09, 3.12, 3.12, 3.13, 3.13]}, "next_atom_beyond_those_A": 4.21, "Voronoi_volume_A3": 18.5, "from_the_nearest_Al_site_A": 0.04, "Bader_charge_e": 0.13}, "emptiest_Al_site_before_it_was_emptied": {"height_A": 1.96, "neighbours_A": {"Ir": [2.53, 2.53, 2.53, 2.65, 2.65, 2.65, 2.7], "Al": [3.05, 3.05, 3.05, 3.13, 3.13, 3.13]}, "next_atom_beyond_those_A": 3.92, "Voronoi_volume_A3": 15.2}, "nearest_atom_to_that_site_now_A": 2.61, "Ag_to_that_A": 3.1, "over_the_lowest_form_eV": {"r²SCAN": 0.21}}, {"form": "C", "Ag": {"height_A": 0.48, "neighbours_A": {"Al": [2.57, 2.69, 2.7], "Ir": [2.65, 2.65, 2.81, 2.91, 2.91, 3.16]}, "next_atom_beyond_those_A": 3.36, "Voronoi_volume_A3": 19.0, "from_the_nearest_Al_site_A": 1.49, "Bader_charge_e": -0.23}, "emptiest_Al_site_before_it_was_emptied": {"height_A": 0.0, "neighbours_A": {"Ir": [2.76, 2.76, 2.76, 2.76, 2.76, 2.76, 2.97, 2.97], "Al": [3.13, 3.13, 3.13, 3.13, 3.13, 3.13]}, "next_atom_beyond_those_A": 4.23, "Voronoi_volume_A3": 17.4}, "nearest_atom_to_that_site_now_A": 2.31, "Ag_to_that_A": 2.31, "over_the_lowest_form_eV": {"r²SCAN": 0.73}}, {"form": "D", "Ag": {"height_A": 1.6, "neighbours_A": {"Ir": [2.62, 2.62, 2.66, 2.79, 2.84, 2.84, 3.05], "Al": [2.93, 2.93, 3.22, 3.22]}, "next_atom_beyond_those_A": 3.3, "Voronoi_volume_A3": 18.0, "from_the_nearest_Al_site_A": 0.37, "Bader_charge_e": 0.08}, "emptiest_Al_site_before_it_was_emptied": {"height_A": 0.0, "neighbours_A": {"Ir": [2.76, 2.76, 2.76, 2.76, 2.76, 2.76, 2.97, 2.97], "Al": [3.13, 3.13, 3.13, 3.13, 3.13, 3.13]}, "next_atom_beyond_those_A": 4.23, "Voronoi_volume_A3": 17.4}, "nearest_atom_to_that_site_now_A": 2.77, "Ag_to_that_A": 2.87, "over_the_lowest_form_eV": {"r²SCAN": 0.88}}, {"form": "E", "Ag": {"height_A": 1.56, "neighbours_A": {"Ir": [2.62, 2.62, 2.62, 2.83, 2.83, 2.83, 3.09], "Al": [2.96, 2.96, 2.96, 3.27, 3.27, 3.27]}, "next_atom_beyond_those_A": 3.76, "Voronoi_volume_A3": 17.2, "from_the_nearest_Al_site_A": 0.4, "Bader_charge_e": 0.05}, "emptiest_Al_site_before_it_was_emptied": {"height_A": 1.96, "neighbours_A": {"Ir": [2.53, 2.53, 2.53, 2.65, 2.65, 2.65, 2.7], "Al": [3.05, 3.05, 3.05, 3.13, 3.13, 3.13]}, "next_atom_beyond_those_A": 3.92, "Voronoi_volume_A3": 15.2}, "nearest_atom_to_that_site_now_A": 2.57, "Ag_to_that_A": 3.52, "over_the_lowest_form_eV": {"r²SCAN": 1.14}}], "main_hops": [{"hop": 1, "between_forms": ["B", "C"], "atoms_that_move_A": [["Ag", 2.28]], "Ag_at_the_top": {"height_A": 0.31, "neighbours_A": {"Ir": [2.57, 2.57, 2.7, 2.7, 2.96], "Al": [2.59, 3.16, 3.16]}, "next_atom_beyond_those_A": 3.54, "Voronoi_volume_A3": 20.6, "Bader_charge_e": -0.01}, "top_over_its_two_ends_eV": {"r²SCAN": [0.86, 0.34]}, "top_over_the_lowest_form_eV": {"r²SCAN": 1.07}}, {"hop": 2, "between_forms": ["D", "E"], "atoms_that_move_A": [["Al", 3.06]], "Al_at_the_top": {"height_A": 0.63, "neighbours_A": {"Ir": [2.39, 2.39, 2.75, 2.95, 2.95], "Ag": [2.58], "Al": [3.1, 3.1]}, "next_atom_beyond_those_A": 3.42, "Voronoi_volume_A3": 19.8, "Bader_charge_e": 2.02}, "top_over_its_two_ends_eV": {"r²SCAN": [1.02, 0.77]}, "top_over_the_lowest_form_eV": {"r²SCAN": 1.9}}], "lowest_route_along_[1-10]": {"hops_in_a_repeat": 10, "repeat_A": {"[1-10]": 2.12, "[11-2]": 3.67}, "highest_hop": 2, "migration_barrier_eV": {"r²SCAN": 1.9, "PBEsol": 1.86, "RPBE": 1.72}}, "lowest_route_along_[11-2]": {"hops_in_a_repeat": 10, "repeat_A": {"[1-10]": 2.12, "[11-2]": 3.67}, "highest_hop": 2, "migration_barrier_eV": {"r²SCAN": 1.9, "PBEsol": 1.86, "RPBE": 1.72}}}], "result": {"in the perfect crystal": {"migration_barrier_eV": {"r²SCAN": 2.81, "PBEsol": 2.81, "RPBE": 2.47}}, "along [1-10]": {"migration_barrier_eV": {"r²SCAN": 1.9, "PBEsol": 1.86, "RPBE": 1.72}}, "along [11-2]": {"migration_barrier_eV": {"r²SCAN": 1.9, "PBEsol": 1.86, "RPBE": 1.72}}, "easiest_top_over_the_lowest_state_in_the_perfect_crystal_eV": {"r²SCAN": 3.27, "PBEsol": 3.21, "RPBE": 2.9}, "with_the_segregation_energy_counted": {"about": "That difference plus the segregation energy is the change in the activation energy of the flux that this defect carries, while it's dilute and in equilibrium with the perfect crystal. A strongly bound one soon fills its sites, and then gains less. Another defect may carry more."}, "log10_rates": {"about": "The common logarithm of (kT/h) exp(−E/kT), per second, with that migration barrier as E. The prefactor is assumed, and entropies and correlation are left out, so it may be off by a few powers of ten. It's for a defect that is already there.", "at_100_C": {"easiest direction": {"r²SCAN": -12.8, "PBEsol": -12.2, "RPBE": -10.3, "spread": 2.5}, "perfect crystal": {"r²SCAN": -25.1, "PBEsol": -25.1, "RPBE": -20.5, "spread": 4.6}}, "at_400_C": {"easiest direction": {"r²SCAN": -1.1, "PBEsol": -0.8, "RPBE": 0.3, "spread": 1.4}, "perfect crystal": {"r²SCAN": -7.9, "PBEsol": -7.9, "RPBE": -5.3, "spread": 2.6}}}}, "structures": {"of": "Ag in place of Al, with one Al vacancy, at the boundary, relaxed in r²SCAN", "cell_A": [[8.4672, 0.0, 0.0], [4.2336, 7.3328, 0.0], [0.0, 0.0, 28.9184]], "boundary_at_z_A": 14.46, "symbols": "Ir Ir Ir Ir Ir Ir Ir Ir Al Al Al Al Al Al Al Al Al Al Al Al Ir Ir Ir Ir Ir Ir Ir Ir Ir Ir Ir Ir Ir Ir Ir Ir Ir Ir Ir Ir Ir Ir Ir Ir Ir Ir Ir Ir Ir Ir Ir Ir Ir Ir Ir Ir Ir Ir Ir Ir Ir Ir Ir Ir Ir Ir Ir Ir Ir Ir Ir Ir Ir Ir Ir Ir Al Al Al Al Al Al Al Al Al Al Al Al Al Al Al Al Al Al Al Al Al Al Al Al Al Al Al Al Al Al Al Al Al Al Al Al Al Al Al Al Al Al Al Al Al Al Al Al Al Al Ag", "lowest_form_A": [[3.18, 3.06, 1.29], [3.18, 3.06, 27.63], [5.29, 6.72, 1.29], [5.29, 6.72, 27.63], [7.41, 3.06, 1.29], [7.41, 3.06, 27.63], [9.53, 6.72, 1.29], [9.53, 6.72, 27.63], [3.18, 0.61, 0.0], [1.06, 1.83, 1.96], [1.06, 1.83, 26.96], [5.29, 4.28, 0.0], [3.18, 5.5, 1.96], [3.18, 5.5, 26.96], [7.41, 0.61, 0.0], [5.29, 1.83, 1.96], [5.29, 1.83, 26.96], [9.53, 4.28, 0.0], [7.41, 5.5, 1.96], [7.41, 5.5, 26.96], [3.18, 0.61, 2.98], [1.06, 1.84, 4.67], [3.18, 3.06, 6.38], [3.18, 0.62, 8.08], [1.06, 1.84, 9.81], [3.18, 3.06, 11.5], [3.18, 0.57, 13.06], [3.18, 0.51, 15.63], [3.18, 3.05, 17.4], [1.06, 1.83, 19.1], [3.18, 0.61, 20.82], [3.18, 3.05, 22.53], [1.06, 1.83, 24.25], [3.18, 0.61, 25.94], [5.29, 4.28, 2.97], [3.18, 5.5, 4.65], [5.29, 6.72, 6.37], [5.28, 4.28, 8.08], [3.18, 5.5, 9.77], [5.29, 6.73, 11.5], [5.36, 4.31, 13.19], [5.35, 4.3, 15.72], [5.29, 6.72, 17.42], [3.18, 5.5, 19.1], [5.29, 4.28, 20.82], [5.29, 6.72, 22.53], [3.18, 5.5, 24.25], [5.29, 4.28, 25.94], [7.41, 0.61, 2.97], [5.29, 1.84, 4.67], [7.41, 3.06, 6.38], [7.41, 0.61, 8.08], [5.3, 1.84, 9.8], [7.41, 3.05, 11.51], [7.41, 0.62, 13.16], [7.41, 0.61, 15.74], [7.41, 3.04, 17.42], [5.29, 1.83, 19.1], [7.41, 0.61, 20.82], [7.41, 3.05, 22.53], [5.29, 1.83, 24.25], [7.41, 0.61, 25.94], [9.52, 4.28, 2.97], [7.41, 5.5, 4.67], [9.53, 6.72, 6.37], [9.54, 4.29, 8.08], [7.41, 5.5, 9.8], [9.52, 6.73, 11.5], [9.46, 4.31, 13.18], [9.47, 4.3, 15.72], [9.53, 6.72, 17.42], [7.41, 5.5, 19.1], [9.53, 4.28, 20.82], [9.53, 6.72, 22.53], [7.41, 5.5, 24.25], [9.53, 4.28, 25.94], [3.18, 3.06, 3.79], [3.18, 0.61, 5.53], [1.06, 1.83, 7.25], [3.18, 3.01, 9.01], [1.08, 1.84, 12.43], [1.08, 1.83, 16.37], [3.18, 0.6, 18.18], [3.18, 3.05, 19.92], [1.06, 1.83, 21.67], [3.18, 0.61, 23.41], [3.18, 3.06, 25.13], [5.29, 6.72, 3.79], [5.29, 4.28, 5.5], [3.18, 5.5, 7.23], [5.34, 6.75, 9.0], [5.29, 4.29, 10.66], [3.17, 5.49, 12.42], [5.26, 6.74, 14.4], [3.18, 5.49, 16.37], [5.3, 4.28, 18.23], [5.3, 6.72, 19.93], [3.18, 5.5, 21.67], [5.29, 4.28, 23.42], [5.29, 6.72, 25.13], [7.41, 3.06, 3.8], [7.41, 0.61, 5.5], [5.29, 1.83, 7.25], [7.41, 3.06, 9.0], [7.41, 0.61, 10.66], [5.27, 1.84, 12.42], [7.41, 3.02, 14.42], [5.27, 1.83, 16.37], [7.41, 0.61, 18.23], [7.41, 3.05, 19.93], [5.29, 1.83, 21.67], [7.41, 0.61, 23.42], [7.41, 3.06, 25.13], [9.52, 6.72, 3.79], [9.53, 4.28, 5.5], [7.41, 5.51, 7.25], [9.48, 6.75, 9.0], [9.53, 4.29, 10.66], [7.41, 5.52, 12.4], [9.57, 6.74, 14.4], [7.41, 5.5, 16.41], [9.52, 4.28, 18.23], [9.53, 6.72, 19.93], [7.41, 5.5, 21.67], [9.53, 4.28, 23.42], [9.53, 6.72, 25.13], [3.18, 3.05, 14.42]], "top_of_the_easiest_route_A": [[3.18, 3.06, 1.29], [3.18, 3.06, 27.63], [5.29, 6.72, 1.29], [5.29, 6.72, 27.63], [7.41, 3.06, 1.29], [7.41, 3.06, 27.63], [9.53, 6.72, 1.29], [9.53, 6.72, 27.63], [3.18, 0.61, 0.0], [1.06, 1.83, 1.96], [1.06, 1.83, 26.96], [5.29, 4.28, 0.0], [3.18, 5.5, 1.96], [3.18, 5.5, 26.96], [7.41, 0.61, 0.0], [5.29, 1.83, 1.96], [5.29, 1.83, 26.96], [9.53, 4.28, 0.0], [7.41, 5.5, 1.96], [7.41, 5.5, 26.96], [3.18, 0.61, 2.97], [1.06, 1.84, 4.66], [3.18, 3.06, 6.38], [3.19, 0.61, 8.08], [1.07, 1.84, 9.78], [3.23, 3.09, 11.47], [3.29, 0.51, 13.23], [3.25, 0.47, 15.76], [3.17, 3.06, 17.4], [1.05, 1.83, 19.12], [3.18, 0.61, 20.85], [3.17, 3.05, 22.54], [1.06, 1.83, 24.25], [3.17, 0.61, 25.95], [5.29, 4.28, 2.97], [3.18, 5.5, 4.66], [5.3, 6.73, 6.37], [5.3, 4.28, 8.07], [3.18, 5.51, 9.78], [5.29, 6.69, 11.48], [5.34, 4.3, 13.22], [5.3, 4.28, 15.69], [5.27, 6.71, 17.43], [3.17, 5.49, 19.13], [5.29, 4.27, 20.84], [5.29, 6.72, 22.54], [3.17, 5.5, 24.26], [5.29, 4.28, 25.95], [7.41, 0.61, 2.97], [5.3, 1.84, 4.66], [7.42, 3.06, 6.37], [7.41, 0.61, 8.08], [5.3, 1.83, 9.78], [7.38, 3.07, 11.48], [7.31, 0.55, 13.19], [7.44, 0.63, 15.76], [7.39, 3.04, 17.43], [5.28, 1.83, 19.13], [7.4, 0.6, 20.84], [7.41, 3.05, 22.54], [5.29, 1.83, 24.26], [7.41, 0.61, 25.95], [9.53, 4.28, 2.97], [7.41, 5.5, 4.66], [9.53, 6.72, 6.37], [9.53, 4.29, 8.08], [7.42, 5.51, 9.78], [9.53, 6.72, 11.46], [9.5, 4.43, 13.23], [9.44, 4.42, 15.76], [9.53, 6.72, 17.48], [7.41, 5.5, 19.14], [9.52, 4.28, 20.85], [9.52, 6.72, 22.55], [7.4, 5.5, 24.26], [9.52, 4.28, 25.95], [3.18, 3.06, 3.79], [3.18, 0.61, 5.5], [1.06, 1.84, 7.25], [3.18, 3.06, 8.98], [3.17, 0.62, 10.7], [1.88, 2.31, 15.09], [3.14, 0.62, 18.24], [3.16, 3.05, 19.93], [1.06, 1.83, 21.66], [3.17, 0.61, 23.43], [3.17, 3.06, 25.13], [5.3, 6.72, 3.79], [5.3, 4.28, 5.49], [3.18, 5.5, 7.23], [5.3, 6.73, 8.97], [5.3, 4.28, 10.67], [3.19, 5.47, 12.51], [5.25, 6.72, 14.53], [3.17, 5.49, 16.43], [5.29, 4.27, 18.22], [5.28, 6.72, 19.94], [3.17, 5.5, 21.69], [5.29, 4.28, 23.42], [5.29, 6.72, 25.13], [7.41, 3.06, 3.79], [7.41, 0.61, 5.49], [5.3, 1.84, 7.23], [7.42, 3.06, 8.97], [7.42, 0.62, 10.68], [5.28, 1.86, 12.51], [7.38, 3.02, 14.53], [5.28, 1.83, 16.43], [7.43, 0.62, 18.24], [7.4, 3.05, 19.94], [5.29, 1.83, 21.69], [7.41, 0.61, 23.43], [7.41, 3.05, 25.13], [9.53, 6.72, 3.79], [9.53, 4.28, 5.5], [7.42, 5.5, 7.23], [9.53, 6.73, 8.97], [9.53, 4.27, 10.7], [7.4, 5.5, 12.47], [9.6, 6.77, 14.5], [7.33, 5.45, 16.52], [9.52, 4.24, 18.24], [9.52, 6.72, 19.96], [7.4, 5.5, 21.7], [9.52, 4.27, 23.43], [9.52, 6.72, 25.13], [1.09, 1.85, 12.68]]}, "run_times": ["search for forms and paths on the learned potential PET-MAD (127 atoms): 540 s on 16 vCPUs (AMD EPYC).", "force constants on the learned potential PET-MAD, from which DFT's optimiser starts, 3 runs (127 atoms): 37 to 87 s each on 8 vCPUs (AMD EPYC).", "r²SCAN relaxations of forms, paths and saddles in the DFT code, 3 runs (127 atoms): 33 to 52 s each on one H100.", "search for forms and paths on the learned potential PET-MAD, 7 runs (127 atoms): 2 to 158 s each on 8 vCPUs (AMD EPYC, Intel Xeon).", "r²SCAN single point, with a search for lower electronic states, in the DFT code, 15 runs (127 to 432 atoms): 37 to 103 s each on one H100.", "PBEsol stresses of the perfect crystal, for its lattice, in the DFT code (2 atoms): 8 s on 16 vCPUs (AMD EPYC).", "PBEsol single point, with a search for lower electronic states, in the DFT code, 4 runs (127 atoms): 17 to 23 s each on one H100.", "RPBE stresses of the perfect crystal, for its lattice, in the DFT code (2 atoms): 8 s on 16 vCPUs (AMD EPYC).", "RPBE single point, with a search for lower electronic states, in the DFT code, 4 runs (127 atoms): 18 to 19 s each on one H100.", "r²SCAN single point, with a search for lower electronic states, in the DFT code (128 atoms): 44 s on one H200.", "PBEsol single point, with a search for lower electronic states, in the DFT code (128 atoms): 16 s on one H200.", "RPBE single point, with a search for lower electronic states, in the DFT code (128 atoms): 17 s on one H200.", "r²SCAN relaxations of forms, paths and saddles in the DFT code, 5 runs (127 atoms): 276 to 640 s each on 8 vCPUs (AMD EPYC 9755).", "r²SCAN single point, with a search for lower electronic states, in the DFT code (128 atoms): 322 s on 16 vCPUs (AMD EPYC).", "PBEsol single point, with a search for lower electronic states, in the DFT code (128 atoms): 93 s on 16 vCPUs (AMD EPYC).", "RPBE single point, with a search for lower electronic states, in the DFT code (128 atoms): 83 s on 16 vCPUs (AMD EPYC).", "r²SCAN relaxation (127 atoms): 148 s on 8 vCPUs (AMD EPYC 9755).", "r²SCAN relaxation (431 atoms): 23 s on one H100."]}